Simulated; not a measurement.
{"formula": "Ra2CuCl6", "space_group": "P2_1/c", "property": "magnetic ground state among collinear orders", "method": {"name": "r²SCAN+rVV10", "program": "dft", "known_error": "On insulators without a U in our tests, it told rightly whether a magnet has a net moment or is an antiferromagnet in 124 of 135, missed measured ordered moments by 0.4 μB on average, and gave an order to 9 of 22 that really have none."}, "notes": ["The moments are spins alone, and a site's is that within a sphere whose radius is about 0.4 of its atom's shortest bond.", "A label such as Cl1 counts that element's sites, in the structure's order.", "The values with spin–orbit coupling rest on a further run, with no atom moved and the spins started along c. All the others leave it out.", "Nearly all the compounds of Ra from which the hull is built are copies of like elements' compounds, so a missing competing phase is likelier than usual.", "Without a U, the gap in r²SCAN+rVV10 of a compound with moments on an open d shell can be several times too narrow."], "caution": "Some of these results are doubtful; see the notes after them.", "structure": {"cell": {"a": 6.469, "b": 8.33, "c": 11.493, "beta": 122.83}, "sites": [["Ra", "4e", 0.2891, 0.1088, 0.7353], ["Cu", "2a", 0, 0, 0], ["Cl", "4e", 0.1626, 0.01, 0.2335], ["Cl", "4e", 0.2265, 0.6901, 0.046], ["Cl", "4e", 0.3358, 0.1456, 0.0331]], "relaxed_in": "r²SCAN+rVV10", "starting_structure": "a guess, made by putting other elements into another crystal's structure, with its cell estimated from like compounds, by learned potentials and a fit to DFT's volumes"}, "values": {"magnetic_order": "ferromagnetic", "kind_of_order_is_decided_in_this_method": false, "net_moment_μB_per_formula_unit": 1.0, "magnetisation_T": 0.045, "site_moments_μB": {"Cu": 0.59, "Cl1": 0.08, "Cl3": 0.08}, "with_spin_orbit": {"sizes_of_spin_moments_μB": {"Cu": 0.58}, "net_spin_moment_μB_per_formula_unit": 1.0}, "without_it_on_the_same_k_points": {"sizes_of_spin_moments_μB": {"Cu": 0.59}, "net_spin_moment_μB_per_formula_unit": 1.0}, "list_of_orders": [{"order": "parallel spins", "energy_meV_per_magnetic_atom": 0}, {"order": "spins opposed in all of the Cu–Cu pairs at 6.47 Å and all at 7.10 Å", "energy_meV_per_magnetic_atom": 0.1}, {"order": "spins opposed in none of the Cu–Cu pairs at 6.47 Å and half at 7.10 Å", "energy_meV_per_magnetic_atom": 0.2}, {"order": "spins opposed in all of the Cu–Cu pairs at 6.47 Å and half at 7.10 Å", "energy_meV_per_magnetic_atom": 0.2}]}, "ground_state": {"method": "r²SCAN+rVV10", "program": "dft", "energy_above_hull_meV_per_atom": 13}, "notes_on_the_results": {"notes": ["By their coarse meshes of k-points, the list's energies can be several meV off.", "The lowest orders that were compared lie within 1 meV per magnetic atom of each other, so in this method the crystal would order only below about 10 K, if at all, unless other pairs of spins couple more strongly.", "Started from a learned potential's guess instead, DFT relaxes the crystal into another form, with space group P4_2/mnm and 25.32 Å³ per atom, which is 6 meV per atom lower, and which the energy above the hull doesn't count. That form is ferromagnetic, with moments of up to 0.58 μB within atomic spheres.", "The magnetic order is undecided, since the lowest states are too close to rank with confidence. One of them has opposed spins and no net moment, and the values are for another.", "This is the lowest state found from seven collinear starts. The list's distances and energies, per Cu, are from rougher runs with fewer k-points, on the structure relaxed from parallel spins. With the full k-points, and relaxed only where that promised a gain, the best other state lies 0.1 meV per Cu higher. The list leaves out further states, from +0.2 up."]}}